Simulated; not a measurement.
{"material": "Fm-3m BaS(100) on P6₃22 BaAl₂O₄(0001)", "family": "junctions of semiconductors and insulators", "design": {"substrate": "BaAl2O4", "film": "BaS", "fit": 1}, "method": "One abrupt interface between two stoichiometric slabs in vacuum, at 0 K, with the film strained to the substrate. Indices are on the axes of each space group's standard setting. Each crystal was relaxed beforehand in r²SCAN+rVV10 in VASP. The learned potential PET-MAD ranked its faces and endings, and with D3 chose the arrangement, and but for magnetic metals and some other magnets set the film's thinning and inner displacements and each slab's far face, which DFT holds as they are. r²SCAN+rVV10 in our DFT code (PAW, 480 eV, dipole correction) relaxed up to 6 Å on each side of the interface, and the same atoms of each slab alone, for up to three pairs of endings. The values are those of the pair with the highest work of separation less the cost of its two cuts, which is the potential's less what the bare slabs gain in DFT. Band edges are those of the unstrained bulk crystals in HSE06, plus any spin–orbit shift from r²SCAN in VASP, lined up by the atoms' potentials in each slab's middle, and followed to the interface along any field there.", "check_against_measurements": {"summary": "The valence offsets were compared with published measurements on 103 pairs, whatever face was measured, and the conduction offsets on 40, many of them derived from measured gaps. They were 0.91 and 0.93 eV off (root mean square). Half of the valence offsets were within 0.38 eV, but 19 missed by over 1 eV, and the worst by 3.9 eV. Sorted afterwards, those with a face that is said to be made neutral by a partly filled plane, or with a warning of a field, did no better than predicting no change, and those with a gap of over 6 eV were about 1.2 eV off. The work and the dipole are unchecked. About a fifth of the library was added after this comparison: most of its magnets, ordered alloys and semimetals, every crystal of over 24 atoms, and those with Pr, Nd or a noble gas.", "properties": {"valence offset": {"bar": "missed, with a mean error in a change of 0.92 eV, against a bar of 0.35 and 1.76 for predicting no change", "least_change_taken_as_resolved": "0.95 eV"}, "conduction offset": {"bar": "missed, with a mean error in a change of 0.70 eV, against a bar of 0.35 and 1.42 for predicting no change", "least_change_taken_as_resolved": "0.95 eV"}}}, "known_limit": "Our DFT code often warns that a k-mesh, which is shifted off Γ, lacks the crystal's symmetry. For 107 bulk crystals with that warning, the HSE06 gaps were within 0.1 eV of VASP's. Its effect on the slabs is untested.", "warnings": ["Nothing tests how far the two crystals would react in time, or whether this interface could be grown. Other faces, endings or oxygen contents can give very different values."], "substrate": {"formula": "BaAl2O4", "space_group": "P6_322", "lattice_lengths_A": [5.183, 5.183, 8.867], "face": "(0001)", "cells_in_the_ending": 1, "outer_planes_before_relaxing": "Al, O₃ at 0.5 Å, Al at 1.0 Å, BaO at 2.7 Å", "on_the_relaxed_bare_face": "each element's outermost atom lies at a depth of 0.0 Å for Al, 0.2 Å for O and 2.4 Å for Ba", "hse06_gap_eV": 5.63, "r2scan_rvv10_gap_without_spin_orbit_coupling_eV": 4.43, "spin_orbit_coupling_included": true, "bare_ionisation_energy_eV": 7.17, "bare_electron_affinity_eV": 1.54}, "film": {"formula": "BaS", "space_group": "Fm-3m", "lattice_lengths_A": [6.388, 6.388, 6.388], "face": "(100)", "cells_in_the_ending": 1, "outer_planes_before_relaxing": "BaS, BaS at 3.2 Å", "on_the_relaxed_bare_face": "each element's outermost atom lies at a depth of 0.0 Å for Ba and 0.0 Å for S", "note": "The lattice lengths are the unstrained crystal's, and the bare levels the strained film's.", "hse06_gap_eV": 3.07, "r2scan_rvv10_gap_without_spin_orbit_coupling_eV": 2.5, "spin_orbit_coupling_included": true, "bare_ionisation_energy_eV": 4.74, "bare_electron_affinity_eV": 1.68}, "fit": "6 cells of BaS(100) on 5 of BaAl₂O₄(0001), with [01-1] along [1-100], in 116.3 Å² and 247 atoms; the film is strained by −0.6% and −4.4% in the plane and +1.1% along its normal", "values": {"valence_offset_eV": 1.49, "conduction_offset_eV": -1.08, "work_of_separation_J_per_m2": 1.35, "shortest_distance_across_A": 2.33, "interface_dipole_eV": -0.94, "alignment": "straddling (type I), with the lower conduction edge in BaS and the higher valence edge in BaS"}, "standard_errors": {}, "definitions": {"valence_offset_eV": "The film's valence edge less the substrate's.", "conduction_offset_eV": "The film's conduction edge less the substrate's.", "work_of_separation_J_per_m2": "The energy to part the interface into two relaxed slabs, with the film still strained.", "shortest_distance_across_A": "The shortest distance between an atom of the substrate and one of the film.", "interface_dipole_eV": "How far joining raises the film's levels against the substrate's, from where a common vacuum level puts them."}, "search": ["the learned potential PET-MAD, with D3's dispersion, relaxed 32 placings of 2 pairs of endings, and has a work of separation of 1.39 J/m² for this one", "BaAl₂O₄ ends, before relaxing and in one cell of its face, in Al, O₃ at 0.5 Å, Al at 1.0 Å, BaO at 2.7 Å", "BaS ends, before relaxing and in one cell of its face, in BaS, BaS at 3.2 Å"], "other_endings": ["in the same DFT with BaAl₂O₄ ending in BaO, Al at 1.7 Å, O₃ at 2.2 Å, Al at 2.7 Å, which ranks 0.56 J/m² behind: valence offset +2.11 eV, conduction offset −0.45 eV, dipole +0.81 eV and work of separation 0.79 J/m², with a bare ionisation energy of 6.05 eV for BaAl₂O₄ and Ba–O nearest across (its joined cell's furthest atom, of O, moved 0.76 Å)"], "bonding": "shortest distance across 2.33 Å (S–Al, the film's atom first); contacts within 1.17 times their covalent radii and 0.7 Å of both atoms' shortest: S–Al 4.3 per nm² at 2.33–2.47 Å, Ba–O 10.3 per nm² at 2.58–3.25 Å, Ba–Al 1.7 per nm² at 3.14–3.44 Å", "structure": {"cell_A": [[0.0, 8.978, 0.0], [-12.959, -4.489, 0.0], [0.0, 0.0, 53.76]], "symbols": "Ba O Al O O O Al Ba O Al O O O Al Ba O Al O O O Al Ba O Al O O O Al Ba O Al O O O Al Ba O Al O O O Al Ba O Al O O O Al Ba O Al O O O Al Ba O Al O O O Al Ba O Al O O O Al Ba O Al O O O Al Ba O Al O O O Al Ba O Al O O O Al Ba O Al O O O Al Ba O Al O O O Al Ba O Al O O O Al Ba O Al O O O Al Ba O Al O O O Al Ba O Al O O O Al Ba O Al O O O Al Ba O Al O O O Al Ba O Al O O O Al Ba O Al O O O Al Ba O Al O O O Al Ba O Al O O O Al Ba S Ba S Ba S Ba S Ba S Ba S Ba S Ba S Ba S Ba S Ba S Ba S Ba S Ba S Ba S Ba S Ba S Ba S Ba S Ba S Ba S Ba S Ba S Ba S Ba S Ba S Ba S Ba S Ba S Ba S Ba S Ba S Ba S Ba S Ba S Ba S", "substrate_atoms": 175, "positions_from_the_learned_potential_A": [[-10.37, -0.0, 7.71], [-7.77, 1.5, 7.45], [-7.78, 1.5, 9.18], [-12.05, 2.91, 9.76], [-9.45, 1.58, 9.76], [-9.6, 4.5, 9.77], [-10.37, 2.99, 10.24], [-10.37, 0.0, 11.98], [-10.37, 2.99, 11.98], [-10.37, 2.99, 13.72], [-11.14, 4.49, 14.2], [-11.28, 1.58, 14.2], [-8.69, 2.91, 14.2], [-7.78, 1.5, 14.68], [-10.37, -0.0, 16.42], [-7.78, 1.5, 16.42], [-7.78, 1.5, 18.16], [-12.05, 2.91, 18.63], [-9.46, 1.58, 18.63], [-9.6, 4.49, 18.63], [-10.37, 2.99, 19.11], [-10.37, -0.0, 20.85], [-10.37, 2.99, 20.85], [-10.37, 2.99, 22.59], [-11.14, 4.49, 23.07], [-11.28, 1.58, 23.07], [-8.69, 2.91, 23.07], [-7.79, 1.48, 23.55], [-10.39, 0.03, 25.24], [-7.96, 1.2, 25.27], [-7.85, 1.64, 26.96], [-12.04, 3.06, 26.99], [-9.48, 1.85, 27.56], [-9.77, 4.65, 27.77], [-10.6, 3.13, 27.92], [-5.19, -0.0, 7.71], [-2.58, 1.5, 7.45], [-2.59, 1.5, 9.18], [-6.87, 2.91, 9.76], [-4.27, 1.58, 9.76], [-4.42, 4.5, 9.77], [-5.18, 2.99, 10.24], [-5.18, 0.0, 11.98], [-5.18, 2.99, 11.98], [-5.18, 2.99, 13.72], [-5.95, 4.49, 14.2], [-6.09, 1.58, 14.2], [-3.5, 2.91, 14.2], [-2.59, 1.5, 14.68], [-5.18, -0.0, 16.42], [-2.59, 1.5, 16.42], [-2.59, 1.5, 18.16], [-6.86, 2.91, 18.63], [-4.27, 1.58, 18.63], [-4.41, 4.49, 18.63], [-5.18, 2.99, 19.11], [-5.18, -0.0, 20.85], [-5.18, 2.99, 20.85], [-5.18, 2.99, 22.59], [-5.95, 4.49, 23.07], [-6.09, 1.58, 23.07], [-3.5, 2.91, 23.07], [-2.6, 1.5, 23.59], [-5.24, 0.13, 25.34], [-2.59, 1.57, 25.38], [-2.61, 1.71, 27.17], [-6.77, 2.98, 26.8], [-4.31, 1.91, 27.59], [-4.74, 4.74, 27.91], [-5.48, 3.17, 27.91], [-7.78, 4.49, 7.71], [-5.18, 5.98, 7.45], [-5.18, 5.99, 9.18], [-9.46, -1.58, 9.76], [-6.86, 6.07, 9.76], [-7.01, 0.01, 9.77], [-7.78, -1.5, 10.24], [-7.78, 4.49, 11.98], [-7.77, -1.5, 11.98], [-7.78, -1.5, 13.72], [-8.54, -0.0, 14.2], [-8.69, -2.91, 14.2], [-6.09, -1.58, 14.2], [-5.18, 5.99, 14.68], [-7.78, 4.49, 16.42], [-5.18, 5.99, 16.42], [-5.18, 5.99, 18.16], [-9.46, -1.58, 18.63], [-6.86, 6.07, 18.63], [-7.01, -0.0, 18.63], [-7.78, -1.5, 19.11], [-7.78, 4.49, 20.85], [-7.78, -1.5, 20.85], [-7.78, -1.5, 22.59], [-8.54, -0.0, 23.07], [-8.69, -2.91, 23.07], [-6.09, -1.58, 23.07], [-5.16, 5.99, 23.55], [-7.76, 4.64, 25.15], [-4.95, 5.86, 25.28], [-5.21, 6.12, 26.97], [-9.41, -1.49, 27.71], [-6.92, 6.43, 27.0], [-7.12, 0.27, 27.78], [-7.68, -1.37, 27.97], [-0.0, -0.0, 7.71], [-10.36, -2.99, 7.45], [-10.37, -2.99, 9.18], [-1.69, 2.91, 9.76], [-12.04, -2.91, 9.76], [-12.19, 0.01, 9.77], [-0.0, 2.99, 10.24], [-0.0, 0.0, 11.98], [-12.96, -1.5, 11.98], [-12.96, -1.5, 13.72], [-0.77, 4.49, 14.2], [-0.91, 1.58, 14.2], [-11.28, -1.58, 14.2], [-10.37, -2.99, 14.68], [0.0, 0.0, 16.42], [-10.37, -2.99, 16.42], [-10.37, -2.99, 18.16], [-1.68, 2.91, 18.63], [-12.05, -2.91, 18.63], [-12.19, -0.0, 18.63], [-12.96, -1.5, 19.11], [0.0, 0.0, 20.85], [-12.96, -1.5, 20.85], [-12.96, -1.5, 22.59], [-0.77, 4.49, 23.07], [-0.91, 1.58, 23.07], [-11.28, -1.58, 23.07], [-10.35, -2.99, 23.55], [-0.04, 0.17, 25.24], [-10.1, -2.94, 25.28], [-10.28, -2.85, 27.01], [-1.48, 2.98, 27.65], [-12.0, -2.64, 27.07], [-12.23, 0.28, 27.76], [-12.73, -1.37, 27.92], [-2.6, 4.49, 7.71], [-12.95, 1.5, 7.45], [-0.0, 5.99, 9.18], [-4.28, 7.4, 9.76], [-1.68, 6.07, 9.76], [-1.82, 0.01, 9.77], [-2.59, 7.48, 10.24], [-2.59, 4.49, 11.98], [-2.59, 7.48, 11.98], [-2.59, 7.48, 13.72], [-3.36, -0.0, 14.2], [-3.5, 6.07, 14.2], [-0.91, 7.4, 14.2], [-0.0, 5.99, 14.68], [-2.59, 4.49, 16.42], [-0.0, 5.99, 16.42], [-0.0, 5.99, 18.16], [-4.27, 7.4, 18.63], [-1.68, 6.07, 18.63], [-1.82, -0.0, 18.63], [-2.59, 7.48, 19.11], [-2.59, 4.49, 20.85], [-2.59, 7.48, 20.85], [-2.59, 7.48, 22.59], [-3.36, -0.0, 23.07], [-3.5, 6.07, 23.07], [-0.91, 7.4, 23.07], [-0.01, 5.98, 23.54], [-2.57, 4.52, 25.24], [-0.12, 5.75, 25.26], [-0.04, 6.11, 26.94], [-4.33, -1.43, 27.48], [-1.66, 6.28, 27.57], [-2.01, 0.18, 27.8], [-2.69, 7.58, 28.06], [-2.89, 2.85, 46.31], [-0.73, 0.6, 46.29], [-0.73, 0.61, 43.13], [-2.89, 2.85, 43.14], [-2.9, 2.85, 39.89], [-0.74, 0.6, 39.89], [-0.74, 0.6, 36.66], [-2.9, 2.85, 36.66], [-2.9, 2.81, 33.51], [-0.7, 0.58, 33.45], [-0.8, 0.64, 30.14], [-2.99, 2.81, 30.57], [-2.89, 7.34, 46.31], [-0.73, 5.09, 46.29], [-0.73, 5.1, 43.13], [-2.89, 7.34, 43.14], [-2.9, 7.34, 39.89], [-0.74, 5.09, 39.89], [-0.74, 5.09, 36.66], [-2.9, 7.34, 36.66], [-2.89, 7.37, 33.52], [-0.74, 5.12, 33.41], [-0.96, 5.07, 30.08], [-2.86, 7.4, 30.38], [-7.21, 2.85, 46.31], [-5.05, 0.6, 46.29], [-5.05, 0.61, 43.13], [-7.21, 2.85, 43.14], [-7.22, 2.85, 39.89], [-5.06, 0.6, 39.89], [-5.06, 0.6, 36.66], [-7.22, 2.85, 36.66], [-7.18, 2.8, 33.34], [-5.08, 0.57, 33.45], [-5.05, 0.53, 29.82], [-6.89, 2.96, 29.92], [-7.21, -1.64, 46.31], [-5.05, 5.09, 46.29], [-5.05, 5.1, 43.13], [-7.21, -1.64, 43.14], [-7.22, -1.64, 39.89], [-5.06, 5.09, 39.89], [-5.06, 5.09, 36.66], [-7.22, -1.64, 36.66], [-7.24, -1.6, 33.47], [-5.09, 5.12, 33.57], [-4.93, 5.17, 30.49], [-7.23, -1.64, 30.25], [-11.53, 2.85, 46.31], [-9.37, 0.6, 46.29], [-9.37, 0.61, 43.13], [-11.53, 2.85, 43.14], [-11.54, 2.85, 39.89], [-9.38, 0.6, 39.89], [-9.38, 0.6, 36.66], [-11.54, 2.85, 36.66], [-11.52, 2.83, 33.39], [-9.39, 0.61, 33.3], [-9.56, 0.48, 29.81], [-11.4, 2.91, 30.12], [-11.53, -1.64, 46.31], [-9.37, 5.09, 46.29], [-9.37, 5.1, 43.13], [-11.53, -1.64, 43.14], [-11.54, -1.64, 39.89], [-9.38, 5.09, 39.89], [-9.38, 5.09, 36.66], [-11.54, -1.64, 36.66], [-11.57, -1.62, 33.4], [-9.36, 5.09, 33.43], [-9.28, 5.15, 30.25], [-11.78, -1.65, 30.16]], "relaxed_positions_A": [[-10.37, -0.0, 7.71], [-7.77, 1.5, 7.45], [-7.78, 1.5, 9.18], [-12.05, 2.91, 9.76], [-9.45, 1.58, 9.76], [-9.6, 4.5, 9.77], [-10.37, 2.99, 10.24], [-10.37, 0.0, 11.98], [-10.37, 2.99, 11.98], [-10.37, 2.99, 13.72], [-11.14, 4.49, 14.2], [-11.28, 1.58, 14.2], [-8.69, 2.91, 14.2], [-7.78, 1.5, 14.68], [-10.37, 0.0, 16.42], [-7.78, 1.5, 16.42], [-7.78, 1.5, 18.16], [-12.05, 2.91, 18.63], [-9.46, 1.58, 18.63], [-9.6, 4.49, 18.63], [-10.37, 2.99, 19.11], [-10.37, 0.0, 20.85], [-10.37, 2.99, 20.85], [-10.37, 2.99, 22.59], [-11.14, 4.49, 23.07], [-11.28, 1.58, 23.07], [-8.69, 2.91, 23.07], [-7.79, 1.48, 23.56], [-10.38, 0.03, 25.26], [-7.95, 1.2, 25.27], [-7.85, 1.64, 26.96], [-12.03, 3.07, 26.99], [-9.49, 1.86, 27.54], [-9.77, 4.66, 27.78], [-10.6, 3.14, 27.92], [-5.19, -0.0, 7.71], [-2.58, 1.5, 7.45], [-2.59, 1.5, 9.18], [-6.87, 2.91, 9.76], [-4.27, 1.58, 9.76], [-4.42, 4.5, 9.77], [-5.18, 2.99, 10.24], [-5.18, 0.0, 11.98], [-5.18, 2.99, 11.98], [-5.18, 2.99, 13.72], [-5.95, 4.49, 14.2], [-6.09, 1.58, 14.2], [-3.5, 2.91, 14.2], [-2.59, 1.5, 14.68], [-5.18, 0.0, 16.42], [-2.59, 1.5, 16.42], [-2.59, 1.5, 18.16], [-6.86, 2.91, 18.63], [-4.27, 1.58, 18.63], [-4.41, 4.49, 18.63], [-5.18, 2.99, 19.11], [-5.18, 0.0, 20.85], [-5.18, 2.99, 20.85], [-5.18, 2.99, 22.59], [-5.95, 4.49, 23.07], [-6.09, 1.58, 23.07], [-3.5, 2.91, 23.07], [-2.6, 1.5, 23.6], [-5.24, 0.15, 25.37], [-2.59, 1.57, 25.38], [-2.61, 1.72, 27.18], [-6.76, 2.98, 26.79], [-4.32, 1.91, 27.57], [-4.74, 4.74, 27.91], [-5.48, 3.17, 27.91], [-7.78, 4.49, 7.71], [-5.18, 5.98, 7.45], [-5.18, 5.99, 9.18], [-9.46, -1.58, 9.76], [-6.86, 6.07, 9.76], [-7.01, 0.01, 9.77], [-7.78, -1.5, 10.24], [-7.78, 4.49, 11.98], [-7.77, -1.5, 11.98], [-7.78, -1.5, 13.72], [-8.54, 0.0, 14.2], [-8.69, -2.91, 14.2], [-6.09, -1.58, 14.2], [-5.18, 5.99, 14.68], [-7.78, 4.49, 16.42], [-5.18, 5.99, 16.42], [-5.18, 5.99, 18.16], [-9.46, -1.58, 18.63], [-6.86, 6.07, 18.63], [-7.01, 0.0, 18.63], [-7.78, -1.5, 19.11], [-7.78, 4.49, 20.85], [-7.78, -1.5, 20.85], [-7.78, -1.5, 22.59], [-8.54, 0.0, 23.07], [-8.69, -2.91, 23.07], [-6.09, -1.58, 23.07], [-5.16, 5.99, 23.55], [-7.76, 4.64, 25.16], [-4.95, 5.85, 25.28], [-5.22, 6.12, 26.97], [-9.4, -1.48, 27.71], [-6.92, 6.45, 26.98], [-7.12, 0.27, 27.78], [-7.68, -1.37, 27.97], [-0.0, -0.0, 7.71], [-10.36, -2.99, 7.45], [-10.37, -2.99, 9.18], [-1.69, 2.91, 9.76], [-12.04, -2.91, 9.76], [-12.19, 0.01, 9.77], [-0.0, 2.99, 10.24], [-0.0, 0.0, 11.98], [-12.96, -1.5, 11.98], [-12.96, -1.5, 13.72], [-0.77, 4.49, 14.2], [-0.91, 1.58, 14.2], [-11.28, -1.58, 14.2], [-10.37, -2.99, 14.68], [0.0, 0.0, 16.42], [-10.37, -2.99, 16.42], [-10.37, -2.99, 18.16], [-1.68, 2.91, 18.63], [-12.05, -2.91, 18.63], [-12.19, 0.0, 18.63], [-12.96, -1.5, 19.11], [0.0, 0.0, 20.85], [-12.96, -1.5, 20.85], [-12.96, -1.5, 22.59], [-0.77, 4.49, 23.07], [-0.91, 1.58, 23.07], [-11.28, -1.58, 23.07], [-10.35, -2.99, 23.55], [-0.04, 0.18, 25.26], [-10.1, -2.94, 25.28], [-10.28, -2.85, 27.01], [-1.48, 2.99, 27.64], [-12.0, -2.62, 27.04], [-12.23, 0.29, 27.76], [-12.73, -1.36, 27.92], [-2.6, 4.49, 7.71], [-12.95, 1.5, 7.45], [0.0, 5.99, 9.18], [-4.28, 7.4, 9.76], [-1.68, 6.07, 9.76], [-1.82, 0.01, 9.77], [-2.59, 7.48, 10.24], [-2.59, 4.49, 11.98], [-2.59, 7.48, 11.98], [-2.59, 7.48, 13.72], [-3.36, 0.0, 14.2], [-3.5, 6.07, 14.2], [-0.91, 7.4, 14.2], [0.0, 5.99, 14.68], [-2.59, 4.49, 16.42], [0.0, 5.99, 16.42], [0.0, 5.99, 18.16], [-4.27, 7.4, 18.63], [-1.68, 6.07, 18.63], [-1.82, 0.0, 18.63], [-2.59, 7.48, 19.11], [-2.59, 4.49, 20.85], [-2.59, 7.48, 20.85], [-2.59, 7.48, 22.59], [-3.36, 0.0, 23.07], [-3.5, 6.07, 23.07], [-0.91, 7.4, 23.07], [-0.01, 5.98, 23.54], [-2.56, 4.52, 25.25], [-0.11, 5.75, 25.26], [-0.04, 6.12, 26.95], [-4.33, -1.42, 27.48], [-1.67, 6.29, 27.55], [-2.02, 0.18, 27.8], [-2.7, 7.58, 28.06], [-2.9, 2.84, 46.32], [-0.74, 0.6, 46.3], [-0.74, 0.6, 43.14], [-2.9, 2.85, 43.15], [-2.9, 2.84, 39.9], [-0.74, 0.6, 39.9], [-0.74, 0.6, 36.67], [-2.9, 2.84, 36.67], [-2.9, 2.8, 33.53], [-0.7, 0.57, 33.45], [-0.8, 0.63, 30.15], [-2.99, 2.79, 30.58], [-2.9, 7.33, 46.32], [-0.74, 5.09, 46.3], [-0.74, 5.09, 43.14], [-2.9, 7.34, 43.15], [-2.9, 7.33, 39.9], [-0.74, 5.09, 39.9], [-0.74, 5.09, 36.67], [-2.9, 7.33, 36.67], [-2.89, 7.37, 33.54], [-0.75, 5.12, 33.4], [-0.96, 5.06, 30.09], [-2.86, 7.4, 30.38], [-7.21, 2.84, 46.32], [-5.06, 0.6, 46.3], [-5.06, 0.6, 43.14], [-7.22, 2.85, 43.15], [-7.22, 2.84, 39.9], [-5.06, 0.6, 39.9], [-5.06, 0.6, 36.67], [-7.22, 2.84, 36.67], [-7.18, 2.8, 33.37], [-5.09, 0.56, 33.45], [-5.04, 0.53, 29.82], [-6.9, 2.95, 29.91], [-7.21, -1.65, 46.32], [-5.06, 5.09, 46.3], [-5.06, 5.09, 43.14], [-7.22, -1.64, 43.15], [-7.22, -1.65, 39.9], [-5.06, 5.09, 39.9], [-5.06, 5.09, 36.67], [-7.22, -1.65, 36.67], [-7.24, -1.61, 33.49], [-5.09, 5.11, 33.58], [-4.92, 5.16, 30.51], [-7.23, -1.65, 30.25], [-11.53, 2.84, 46.32], [-9.38, 0.6, 46.3], [-9.38, 0.6, 43.14], [-11.54, 2.85, 43.15], [-11.54, 2.84, 39.9], [-9.38, 0.6, 39.9], [-9.38, 0.6, 36.67], [-11.54, 2.84, 36.67], [-11.52, 2.83, 33.41], [-9.39, 0.6, 33.3], [-9.55, 0.48, 29.8], [-11.4, 2.9, 30.12], [-11.53, -1.65, 46.32], [-9.38, 5.09, 46.3], [-9.38, 5.09, 43.14], [-11.54, -1.64, 43.15], [-11.54, -1.65, 39.9], [-9.38, 5.09, 39.9], [-9.38, 5.09, 36.67], [-11.54, -1.65, 36.67], [-11.57, -1.63, 33.42], [-9.37, 5.08, 33.42], [-9.27, 5.14, 30.26], [-11.78, -1.66, 30.16]], "largest_force_eV_per_A": 0.071}, "run_times": ["structure search with the learned potential PET-MAD and D3 (247 atoms): 521 s on 16 vCPUs (Intel Xeon).", "r²SCAN+rVV10 potentials and edges of a bulk crystal in our DFT code, 2 runs (2 to 14 atoms): 5 to 6 s each on 16 vCPUs (AMD EPYC).", "HSE06 band edges of a bulk crystal in our DFT code, 2 runs (2 to 14 atoms): 8 to 11 s each on 16 vCPUs (AMD EPYC).", "r²SCAN+rVV10 relaxation of a slab in our DFT code, 5 runs (72 to 247 atoms): 38 to 1,013 s each on 16 vCPUs (Intel Xeon).", "r²SCAN+rVV10 single point of a slab in our DFT code, 5 runs (72 to 247 atoms): 74 to 814 s each on 16 vCPUs (Intel Xeon)."]}